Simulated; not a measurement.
{"series": "On the (110) face of a rutile dioxide, MoF₆ converts the oxide: a metal atom leaves with F ligands, and the rest of the reagent stays", "what_changes": "the compound", "about": "These values are gathered from the members' own records, and the series may have further members that aren't given here. A pair of members is compared in the methods that have both. The methods disagree on it if two put it in opposite orders, each by more than any stated margin, and it's otherwise too close to tell if one is within that margin. Signs are counted likewise. A percentage is null where the mean size is within the margin. Agreement between methods doesn't show that they're right.", "quantities": [{"quantity": "the energy of the conversion, in eV", "methods_and_checks": ["A model of a step in thermal atomic layer etching. Materials and reagents are varied systematically, so this pair needn't be a known or workable etch. Each value is the energy of its equation's right side less the left, so a large positive one is a very unfavourable step. What isn't in square brackets is a gas. Each gas is the one written molecule, though some would condense or form dimers, as those of Al and Ga do strongly. A conversion counts from the free reagent and the bare surface, so it includes the binding of all that stays. The merely adsorbed reagent may lie far lower, so a negative value doesn't show that the oxide is etched. Plane-wave PAW DFT, with no zero-point terms. Learned potentials proposed the structures, r²SCAN+rVV10 converged them, and any other method is a single point on those. RPBE has no dispersion term, so can put a state that dispersion binds, as it does a large adsorbed molecule, far too high. This sort of step hasn't been checked against measurements on surfaces. With two or more ligands on the atom, one search alone can miss a far lower form. "], "members": [{"member": "SnO₂", "note": "[surface] + MoF₆ → [converted surface, 2 F] + SnF₄. In the converted surface, 1 of the surface's own O has changed site. That state's energy includes this, on which the methods can differ much. Its own record lists a doubt.", "r²SCAN+rVV10": -0.39, "HSE06-D3(BJ)": -0.6, "rev-vdW-DF2": -0.28, "RPBE": -0.23, "ωB97M-V": -0.78}, {"member": "TiO₂", "note": "[surface] + MoF₆ → [converted surface, 2 F] + TiF₄. In the converted surface, 1 of the surface's own O has changed site. That state's energy includes this, on which the methods can differ much. Its own record lists a doubt.", "r²SCAN+rVV10": -2.28, "HSE06-D3(BJ)": -2.48, "rev-vdW-DF2": -2.19, "RPBE": -1.98, "ωB97M-V": -2.73}], "agreement": {"margin": 0.03, "all methods but RPBE": {"on_each_member's_sign": {"agree": 2, "disagree": 0}, "on_each_pair's_order": {"agree": 1, "disagree": 0}}, "all methods": {"on_each_member's_sign": {"agree": 2, "disagree": 0}, "on_each_pair's_order": {"agree": 1, "disagree": 0}}, "HSE06-D3(BJ) against r²SCAN+rVV10": {"on_each_member's_sign": {"agree": 2, "disagree": 0}, "on_each_pair's_order": {"agree": 1, "disagree": 0}, "mean_difference": -0.205, "mean_absolute_difference_as_percent_of_the_mean_size": 15.4, "mean_absolute_difference_in_changes_between_members_as_percent_of_their_mean_size": 0.5}, "rev-vdW-DF2 against r²SCAN+rVV10": {"on_each_member's_sign": {"agree": 2, "disagree": 0}, "on_each_pair's_order": {"agree": 1, "disagree": 0}, "mean_difference": 0.1, "mean_absolute_difference_as_percent_of_the_mean_size": 7.5, "mean_absolute_difference_in_changes_between_members_as_percent_of_their_mean_size": 1.1}, "ωB97M-V against r²SCAN+rVV10": {"on_each_member's_sign": {"agree": 2, "disagree": 0}, "on_each_pair's_order": {"agree": 1, "disagree": 0}, "mean_difference": -0.42, "mean_absolute_difference_as_percent_of_the_mean_size": 31.5, "mean_absolute_difference_in_changes_between_members_as_percent_of_their_mean_size": 3.2}, "RPBE against r²SCAN+rVV10": {"on_each_member's_sign": {"agree": 2, "disagree": 0}, "on_each_pair's_order": {"agree": 1, "disagree": 0}, "mean_difference": 0.23, "mean_absolute_difference_as_percent_of_the_mean_size": 17.2, "mean_absolute_difference_in_changes_between_members_as_percent_of_their_mean_size": 7.4}}}]}